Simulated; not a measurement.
{"formula": "BaZr3O4F6", "space_group": "Fm-3m", "property": "effective masses", "method": {"name": "r²SCAN without spin–orbit coupling or phonons, as the bare bands' conductivity masses, averaged over each edge's carriers at 300 K", "program": "The DFT code and BoltzTraP2 26.3.1"}, "notes": ["The distance to the next band is the least at one k-point, among the states within 0.1 eV of the edge.", "A density-of-states mass gives the effective density of states at 300 K, and can lie under the conductivity mass where a band isn't parabolic.", "The remaining notes are on the crystal's structure and ground state.", "The gap in r²SCAN is typically 20 to 30% too narrow, by our tests."], "caution": "Some of these results are doubtful; see the notes after them.", "structure": {"cell": {"a": 11.033}, "sites": [["Ba", "8c", 0.25, 0.25, 0.25], ["Zr", "24e", 0.2791, 0, 0], ["O", "32f", 0.3864, 0.3864, 0.3864], ["F", "48h", 0, 0.1645, 0.1645]], "relaxed_in": "r²SCAN", "starting_structure": "a guess, made by putting other elements into another crystal's structure, and relaxing or resizing it with learned potentials"}, "values": {"electron_mass_mₑ": 5.6, "electron_density_of_states_mass_mₑ": 10, "effective_density_of_conduction_states_at_300_K_per_cm3": 8e+20, "conduction_bottom_at": "Γ", "distance_to_the_next_conduction_band_eV": 0.0, "hole_mass_mₑ": 32, "hole_density_of_states_mass_mₑ": 23, "effective_density_of_valence_states_at_300_K_per_cm3": 2.8e+21, "valence_top_at": "X", "distance_to_the_next_valence_band_eV": 0.51}, "ground_state": {"method": "r²SCAN", "program": "dft", "energy_above_hull_meV_per_atom": 0, "magnetic_order": "none"}, "notes_on_the_results": {"notes": ["Two bands meet at the conduction bottom, to within 5 meV.", "HSE06 puts the valence top at W, so the holes' masses may differ from these."], "on_the_method": {"known_error": "We have no test on bands as narrow as its electrons' and holes', whose masses depend strongly on the functional, and whose real carriers often hop as small polarons."}}, "run_times": {"this_property": ["r²SCAN single point with band energies (28 atoms, 3×3×3 k-mesh, bands at 16 k-points): 14 s on 4 vCPUs (AMD EPYC).", "r²SCAN single point with band energies, 3 runs (28 atoms, 3×3×3 k-mesh): from 16 s (bands at 93 k-points) to 42 s (bands at 320 k-points) on 16 vCPUs (AMD EPYC), summing to 94 s.", "BoltzTraP2, band interpolation and Boltzmann transport (28 atoms, 7 bands, 69 irreducible k-points): 6 s on 4 vCPUs (Intel Xeon).", "Together these used 26 vCPU-minutes."]}}